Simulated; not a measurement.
{"reaction": "TiHI3 + SiH4 → TiH2I2 + SiH3I", "what": "Exchange of ligands in the gas: I on Ti changes places with H on the Si of SiH4.", "about": "One reaction of two uncharged molecules in the gas. The first is a precursor for atomic layer or chemical vapour deposition, a fragment of one or the product of its earlier exchanges, and the other a co-reactant, etchant, by-product or radical that it may meet. Such reactions run where doses overlap, and are only analogues of those on a surface. The reaction was listed by rule, so the same pair may react faster in another way, and its molecules may never have been made. Each is taken as a monomer, though some, such as BH3 and many of Al's, dimerise. Formulas show which atoms are joined, and no multiple bonds.", "method": {"program": "PySCF 2.15.1, in Gaussian basis sets with density fitting. Elements beyond Kr have scalar-relativistic core potentials, and lighter ones no relativity.", "search": "The learned potential OrbMol-v2 searched each molecule's shapes, conformers and spins. It sought the path from random guesses with the bonds half made, and by drawing the free molecules together, and followed each saddle down on both sides. Isomers of one complex are taken to interconvert freely.", "structures": "The lowest few forms of each molecule and the lowest path's saddles were relaxed in ωB97X-D3(BJ), in def2-TZVP with def2-SVP on C and H. So were that path's intermediates, and the reactants' complex and the deepest one where the potential binds them by over 34 kJ/mol, in one whole spin. That functional also gave the harmonic vibrations (by finite differences), the dipoles, the Mayer bond orders and the Hirshfeld charges, whose free atoms are spherical, spin-restricted Hartree–Fock ones.", "energies": "Single points on those structures in def2-TZVPD, with no counterpoise correction. ωB97M-V is the main method, and each molecule has the spin that is lowest in it. Open shells are unrestricted, and so is a singlet saddle, pair's complex or molecule with a partly filled d shell, where ωB97X-D3(BJ) finds that lower. Those states were tested for stability only in that functional, from which the others start. The d⁰ molecules of Cr, Ru and Os were tested too, unless a doubt says otherwise, but are taken as open shells only where all four functionals prefer that by 8 kJ/mol or more, since exact exchange favours it. Other singlet molecules are restricted and untested. r²SCAN has no exact exchange, and usually puts barriers too low. Spin–orbit coupling is left out, but for the levels of free O, OH and halogen atoms, which are from separate first-order PBE0 runs in our DFT code.", "CCSD(T)": "On restricted Hartree–Fock orbitals with a frozen core, in def2-TZVPP, plus MP2's change on going to def2-QZVPP. It isn't extrapolated to a complete basis. Transition metals' outer s and p shells, and the d shells of Ga to Br and In to I, are correlated in these valence bases with no counterpoise correction, which overbinds their saddles and complexes (by up to 26 kJ/mol, or 39%, in a few tests in MP2).", "thermal_terms": "Ideal gases at 1 bar, of rigid rotors with unscaled harmonic vibrations, each in one conformer. The entropy of modes under about 100 cm⁻¹ is damped by Grimme's formula. All the methods share these terms.", "rates": "Transition-state theory from the free reactants over each saddle, with Eckart's tunnelling. That is in series with their meeting, as hard spheres 5 Å across, and with the products' parting, by detailed balance with such a meeting (or for a single product, with its falling apart at kT/h). They're forward rates, in the limit of high pressure, with any complex in a steady state. An error of 10 kJ/mol changes one eightfold at 300 °C. The shared entropies' error can be tenfold too, and isn't in the spread."}, "known_errors": ["Against measurements on small molecules, ωB97M-V missed three of our five marks. Its reaction enthalpies are off by 7 kJ/mol on average (8%) in 27 cases with no transition metal, which passed, and by 20 (24%) in 14 with one, which missed. Its 16 rates of abstraction are off threefold on average, which passed. Its 12 other rates are off twentyfold, and their changes between like cases by 106%, which missed. The worst are its only two of transition metals: Ti(NMe2)4 with NH3 is ten million times too slow, for no known reason, and Fe(CO)4 with H2, which changes spin, 20,000 times too fast. Its 20 activation energies are off by 7 kJ/mol (42%), which missed. In that order CCSD(T), which lacks that Ti case, is off by 6%, 16%, elevenfold, eightfold and 21%. Four more cases have no calculated rate. Nearly all the rates are of silanes and germanes, and none is of Mo, W, Ru, Rh or Ir, nor of an exchange between centres, a silylation, an addition to an oxo or a transfer of O.", "In 47 random cases with a rate, most of them small, a separate search from other random starts gave one over ten times higher in 1 (2%), by 300,000 times, and over ten times lower in 2.", "DFT refines only the potential's lowest saddle for a stage, unless that fails. "], "molecules": {"TiHI3": {"spin": "singlet", "reacting_bonds": ["Ti–I 2.49 Å, order 1.28"], "dipole_D": 0.35, "symmetry_number": 3}, "SiH4": {"spin": "singlet", "reacting_bonds": ["Si–H 1.48 Å, order 0.96"], "charges_e": ["Si +0.29"], "dipole_D": 0.0, "symmetry_number": 12}, "TiH2I2": {"spin": "singlet", "reacting_bonds": ["Ti–H 1.67 Å, order 0.98"], "dipole_D": 0.07, "symmetry_number": 2}, "SiH3I": {"spin": "singlet", "reacting_bonds": ["Si–I 2.42 Å, order 1.14"], "charges_e": ["Si +0.28"], "dipole_D": 1.18, "symmetry_number": 3}}, "reaction_enthalpy_at_298_K_kJ_mol": {"ωB97M-V": 103.3, "PW6B95-D3(BJ)": 119.5, "PBE0-D3(BJ)": 116.0, "r²SCAN-D4": 125.3, "CCSD(T)": 129.1, "range": "25.8 kJ/mol, 22% of their mean size", "signs": "agree"}, "of_which_zero_point_kJ_mol": -2.9, "reaction_entropy_at_298_K_J_mol_K": 27.0, "ωB97M-V_reaction_free_energy_at_1_bar_kJ_mol": {"100 °C": 92.6, "200 °C": 88.9, "300 °C": 84.9, "400 °C": 80.8}, "paths": [{"whole_spin": "singlet", "tries": 192, "path": "The lowest found. A lower one may exist.", "stages": [{"saddle_between": "the reactants' complex and the products' complex, by descents in DFT", "imaginary_mode_cm-1": "232i", "enthalpy_over_the_free_reactants_at_298_K_kJ_mol": {"ωB97M-V": 74.2, "PW6B95-D3(BJ)": 57.9, "PBE0-D3(BJ)": 54.6, "r²SCAN-D4": 72.3, "CCSD(T)": 72.1, "range": "19.6 kJ/mol, 30% of their mean size", "signs": "agree"}, "of_which_zero_point_kJ_mol": 11.0, "entropy_at_298_K_J_mol_K": -156.2, "parting": ["Ti–I 2.71 Å, order 0.73", "Si–H 1.64 Å, order 0.49"], "forming": ["Ti–H 1.78 Å, order 0.41", "Si–I 2.67 Å, order 0.66"], "other_bonds_between_the_two": ["Ti–Si 2.57 Å, order 0.49", "Ti–H 2.01 Å, order 0.23"], "charge_on_the_first_reactants_atoms_e": -0.08, "structure_Å": "Ti 0.00 0.00 0.00; H 0.44 -1.27 0.95; I -0.51 2.64 0.37; I 2.15 -0.10 -1.29; I -1.97 -1.07 -1.18; Si -0.53 0.87 2.37; H -1.69 1.62 2.90; H 0.25 0.50 3.58; H -1.21 -0.26 1.58; H 0.81 0.43 1.52"}], "lowest_complexes_found": [{"what": "the products' complex", "enthalpy_over_the_free_reactants_at_298_K_kJ_mol": {"ωB97M-V": 58.1, "PW6B95-D3(BJ)": 71.5, "PBE0-D3(BJ)": 65.0, "r²SCAN-D4": 90.6, "range": "32.5 kJ/mol, 46% of their mean size", "signs": "agree"}, "entropy_at_298_K_J_mol_K": -121.4, "parting": ["Ti–I 2.79 Å, order 0.52", "Si–H 2.69 Å, order 0.03"], "forming": ["Ti–H 1.66 Å, order 0.83", "Si–I 2.46 Å, order 0.99"], "charge_on_the_first_reactants_atoms_e": -0.07}]}], "rates": {"°C": [100, 200, 300, 400], "log10_rate_constant_cm3_per_molecule_and_s": {"ωB97M-V": [-25.0, -22.6, -21.1, -20.0], "PW6B95-D3(BJ)": [-24.9, -21.4, -19.7, -18.7], "PBE0-D3(BJ)": [-24.4, -21.0, -19.4, -18.5], "r²SCAN-D4": [-25.7, -22.5, -20.9, -19.8], "CCSD(T)": [-26.3, -22.6, -20.9, -19.8], "range": [1.9, 1.6, 1.7, 1.5]}, "ωB97M-V_log10_chance_per_collision": [-15.6, -13.3, -11.8, -10.7], "ωB97M-V_limited_at_300_°C_by": "a saddle", "ωB97M-V_tunnelling_factor_at_the_highest_saddle": [1.0, 1.0, 1.0, 1.0]}, "run_times": ["search over shapes, conformers and spins, with the learned potential OrbMol-v2, 4 runs (5 atoms): 13 to 16 s each on 4 vCPUs (AMD EPYC, Intel Xeon).", "ωB97X-D3(BJ) relaxations and vibrations, and single points in four functionals, in PySCF, 2 runs (5 atoms): 125 to 229 s each on 8 vCPUs (AMD EPYC).", "ωB97X-D3(BJ) relaxations and vibrations, and single points in four functionals, in PySCF, 2 runs (5 atoms): 24 to 50 s each on 4 vCPUs (AMD EPYC).", "search for a reaction's path, with the learned potential OrbMol-v2, 2 runs (10 atoms): 195 to 271 s each on 16 vCPUs (AMD EPYC, Intel Xeon).", "ωB97X-D3(BJ) saddle search and vibrations, and single points in four functionals, in PySCF (10 atoms): 3,953 s on 8 vCPUs (AMD EPYC).", "ωB97X-D3(BJ) relaxation of a complex, its vibrations, and single points in four functionals, in PySCF (10 atoms): 996 s on 8 vCPUs (Intel Xeon).", "CCSD(T) in a triple-zeta basis, and MP2 in that and a quadruple-zeta one, in PySCF, 2 runs (5 to 10 atoms): 695 to 3,638 s each on 16 vCPUs (Intel Xeon).", "CCSD(T) in a triple-zeta basis, and MP2 in that and a quadruple-zeta one, in PySCF, 2 runs (5 atoms): 38 to 39 s each on 4 vCPUs (AMD EPYC).", "CCSD(T) in a triple-zeta basis, and MP2 in that and a quadruple-zeta one, in PySCF (5 atoms): 280 s on 8 vCPUs (Intel Xeon)."]}